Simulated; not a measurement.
{"formula": "Y12InAl7", "space_group": "I4/mcm", "property": "magnetic ground state among collinear orders", "method": {"name": "r²SCAN", "program": "dft", "known_error": "On metals with no moment on V to Ni or in an f shell in our tests, it told rightly whether a magnet has a net moment or is an antiferromagnet in 4 of 7, gave moments to 7 of 18 that have no magnetic order, and made weak magnets' moments several times too large. Its competing phases and elements may have used any of our builds. Put on one zero, their energies agreed within 0.13 meV per atom in nine of ten, but about one magnetic run in fifty ended in another state."}, "structure": {"cell": {"a": 11.819, "c": 15.362}, "sites": [["Y", "8g", 0, 0.5, 0.1482], ["Y", "8h", 0.1692, 0.6692, 0], ["Y", "32m", 0.0659, 0.2052, 0.1377], ["In", "4c", 0, 0, 0], ["Al", "4a", 0, 0, 0.25], ["Al", "8h", 0.3838, 0.8838, 0], ["Al", "16l", 0.1795, 0.6795, 0.2013]], "relaxed_in": "r²SCAN", "starting_structure": "a guess, made by putting other elements into another crystal's structure, and relaxing or resizing it with learned potentials"}, "values": {"magnetic_order": "none", "kind_of_order_is_decided_in_this_method": true, "net_moment_μB_per_formula_unit": 0.0}, "ground_state": {"method": "r²SCAN", "program": "dft", "energy_above_hull_meV_per_atom": 0}, "notes_on_the_results": {"notes": ["No lower state came from starting with parallel spins."]}}